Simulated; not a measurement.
{"material": "C2/m Sc₂Si₂O₇(110) on C2/c Y₂GeO₅(20-1)", "family": "junctions of semiconductors and insulators", "design": {"substrate": "Y2GeO5", "film": "Sc2Si2O7", "fit": 1}, "method": "One abrupt interface between two stoichiometric slabs in vacuum, at 0 K, with the film strained to the substrate. Indices are on the axes of each space group's standard setting. Each crystal was relaxed beforehand in r²SCAN+rVV10 in VASP. The learned potential PET-MAD ranked its faces and endings, and with D3 chose the arrangement, and but for magnetic metals and some other magnets set the film's thinning and inner displacements and each slab's far face, which DFT holds as they are. r²SCAN+rVV10 in our DFT code (PAW, 480 eV, dipole correction) relaxed up to 6 Å on each side of the interface, and the same atoms of each slab alone, for up to three pairs of endings. The values are those of the pair with the highest work of separation less the cost of its two cuts, which is the potential's less what the bare slabs gain in DFT. Band edges are those of the unstrained bulk crystals in HSE06, plus any spin–orbit shift from r²SCAN in VASP, lined up by the atoms' potentials in each slab's middle, and followed to the interface along any field there.", "check_against_measurements": {"summary": "The valence offsets were compared with published measurements on 103 pairs, whatever face was measured, and the conduction offsets on 40, many of them derived from measured gaps. They were 0.91 and 0.93 eV off (root mean square). Half of the valence offsets were within 0.38 eV, but 19 missed by over 1 eV, and the worst by 3.9 eV. Sorted afterwards, those with a face that is said to be made neutral by a partly filled plane, or with a warning of a field, did no better than predicting no change, and those with a gap of over 6 eV were about 1.2 eV off. The work and the dipole are unchecked. About a fifth of the library was added after this comparison: most of its magnets, ordered alloys and semimetals, every crystal of over 24 atoms, and those with Pr, Nd or a noble gas.", "properties": {"valence offset": {"bar": "missed, with a mean error in a change of 0.92 eV, against a bar of 0.35 and 1.76 for predicting no change", "least_change_taken_as_resolved": "0.95 eV"}, "conduction offset": {"bar": "missed, with a mean error in a change of 0.70 eV, against a bar of 0.35 and 1.42 for predicting no change", "least_change_taken_as_resolved": "0.95 eV"}}}, "known_limit": "Our DFT code often warns that a k-mesh, which is shifted off Γ, lacks the crystal's symmetry. For 107 bulk crystals with that warning, the HSE06 gaps were within 0.1 eV of VASP's. Its effect on the slabs is untested.", "warnings": ["Only those faces of Y₂GeO₅ that have small cells were tried, so it may have one of lower energy.", "Nothing tests how far the two crystals would react in time, or whether this interface could be grown. Other faces, endings or oxygen contents can give very different values."], "caution": "Some of these results are doubtful; see the notes after them.", "substrate": {"formula": "Y2GeO5", "space_group": "C2/c", "lattice_lengths_A": [14.874, 6.804, 10.409], "face": "(20-1)", "cells_in_the_ending": 1, "outer_planes_before_relaxing": "O, YO at 1.2 Å, YGeO at 1.5 Å, O₂ at 1.8 Å", "on_the_relaxed_bare_face": "each element's outermost atom lies at a depth of 0.0 Å for O, 1.1 Å for Y and 1.2 Å for Ge", "hse06_gap_eV": 5.86, "r2scan_rvv10_gap_without_spin_orbit_coupling_eV": 4.73, "spin_orbit_coupling_included": true, "bare_ionisation_energy_eV": 7.55, "bare_electron_affinity_eV": 1.69}, "film": {"formula": "Sc2Si2O7", "space_group": "C2/m", "lattice_lengths_A": [6.513, 8.496, 4.681], "face": "(110)", "cells_in_the_ending": 1, "outer_planes_before_relaxing": "O₂, Sc at 0.4 Å, Si at 0.9 Å, O at 1.6 Å", "on_the_relaxed_bare_face": "each element's outermost atom lies at a depth of 0.0 Å for O, 0.6 Å for Sc and 0.9 Å for Si", "note": "The lattice lengths are the unstrained crystal's, and the bare levels the strained film's.", "hse06_gap_eV": 6.39, "r2scan_rvv10_gap_without_spin_orbit_coupling_eV": 4.94, "spin_orbit_coupling_included": false, "bare_ionisation_energy_eV": 8.36, "bare_electron_affinity_eV": 1.97}, "fit": "5 cells of Sc₂Si₂O₇(110) on 2 of Y₂GeO₅(20-1), with [1-12] along [010], in 123.1 Å² and 380 atoms; the film is strained by +3.4% and −4.1% in the plane and +0.8% along its normal", "values": {"valence_offset_eV": -0.58, "conduction_offset_eV": -0.06, "work_of_separation_J_per_m2": 1.37, "shortest_distance_across_A": 1.99, "interface_dipole_eV": 0.23, "alignment": "between types I and II, as the two conduction edges are nearly level"}, "standard_errors": {}, "definitions": {"valence_offset_eV": "The film's valence edge less the substrate's.", "conduction_offset_eV": "The film's conduction edge less the substrate's.", "work_of_separation_J_per_m2": "The energy to part the interface into two relaxed slabs, with the film still strained.", "shortest_distance_across_A": "The shortest distance between an atom of the substrate and one of the film.", "interface_dipole_eV": "How far joining raises the film's levels against the substrate's, from where a common vacuum level puts them."}, "search": ["the learned potential PET-MAD, with D3's dispersion, relaxed 32 placings, and has a work of separation of 1.40 J/m² for this one", "Y₂GeO₅ ends, before relaxing and in one cell of its face, in O, YO at 1.2 Å, YGeO at 1.5 Å, O₂ at 1.8 Å", "Sc₂Si₂O₇ ends, before relaxing and in one cell of its face, in O₂, Sc at 0.4 Å, Si at 0.9 Å, O at 1.6 Å"], "other_endings": [], "bonding": "shortest distance across 1.99 Å (O–Ge, the film's atom first); contacts within 1.17 times their covalent radii and 0.7 Å of both atoms' shortest: O–Ge 0.8 per nm² at 1.99 Å, Sc–O 4.9 per nm² at 2.01–2.37 Å, O–Y 4.9 per nm² at 2.17–2.51 Å, Si–Y 1.6 per nm² at 2.95–3.03 Å", "structure": {"cell_A": [[6.804, 0.0, 0.0], [0.0, 18.089, 0.0], [0.0, 0.0, 51.2]], "symbols": "O O Y O Y Ge O O O O Ge Y O Y O O O O Y O Y Ge O O O O Ge Y O Y O O O O Y O Y Ge O O O O Ge Y O Y O O O O Y O Y Ge O O O O Ge Y O Y O O O O Y O Y Ge O O O O Ge Y O Y O O O O Y O Y Ge O O O O Ge Y O Y O O O O Y O Y Ge O O O O Ge Y O Y O O O O Y O Y Ge O O O O Ge Y O Y O O O O Y O Y Ge O O O O Ge Y O Y O O O O Y O Y Ge O O O O Ge Y O Y O O O O Sc Si O O O Si Sc O O O O Sc Si O O O Si Sc O O O O Sc Si O O O Si Sc O O O O Sc Si O O O Si Sc O O O O Sc Si O O O Si Sc O O O O Sc Si O O O Si Sc O O O O Sc Si O O O Si Sc O O O O Sc Si O O O Si Sc O O O O Sc Si O O O Si Sc O O O O Sc Si O O O Si Sc O O O O Sc Si O O O Si Sc O O O O Sc Si O O O Si Sc O O O O Sc Si O O O Si Sc O O O O Sc Si O O O Si Sc O O O O Sc Si O O O Si Sc O O O O Sc Si O O O Si Sc O O O O Sc Si O O O Si Sc O O O O Sc Si O O O Si Sc O O O O Sc Si O O O Si Sc O O O O Sc Si O O O Si Sc O O", "substrate_atoms": 160, "positions_from_the_learned_potential_A": [[0.3, 5.42, 6.55], [6.48, 1.49, 7.27], [1.76, 0.9, 7.64], [1.78, 3.17, 7.68], [6.46, 3.69, 7.8], [0.66, 6.6, 7.74], [4.33, 4.53, 8.1], [6.33, 7.99, 7.64], [3.59, 1.7, 8.68], [6.78, 5.78, 9.2], [3.14, 3.41, 8.74], [4.58, 6.67, 8.79], [2.24, 7.18, 8.31], [5.42, 0.47, 8.86], [4.22, 8.91, 9.26], [5.96, 2.58, 9.77], [2.55, 3.97, 10.28], [4.05, 6.58, 10.84], [1.68, 5.99, 11.0], [2.0, 8.64, 11.13], [4.26, 8.83, 11.47], [6.18, 2.99, 11.43], [2.87, 0.81, 11.63], [0.08, 4.54, 11.81], [0.01, 7.14, 12.09], [0.49, 1.87, 12.14], [0.65, 8.76, 12.29], [2.51, 2.92, 12.3], [4.77, 3.1, 12.5], [5.05, 5.7, 12.62], [2.73, 5.16, 12.84], [4.46, 7.79, 13.43], [4.46, 0.21, 13.9], [2.73, 2.84, 14.49], [5.05, 2.3, 14.71], [4.77, 4.9, 14.83], [2.51, 5.08, 15.03], [4.05, 8.29, 15.04], [0.49, 6.13, 15.19], [0.01, 0.86, 15.24], [6.79, 3.41, 15.72], [2.91, 7.19, 15.78], [6.16, 5.03, 15.93], [0.89, 8.24, 15.94], [5.44, 8.42, 16.13], [1.75, 1.97, 16.26], [4.07, 1.44, 16.47], [2.35, 4.07, 17.06], [5.75, 5.52, 17.54], [0.67, 8.16, 18.12], [5.15, 7.62, 18.34], [2.03, 1.17, 18.46], [4.29, 1.35, 18.66], [2.75, 4.56, 18.67], [6.31, 2.41, 18.82], [3.39, 6.17, 18.82], [3.36, 8.77, 19.14], [3.92, 3.46, 19.4], [0.65, 1.32, 19.54], [5.95, 4.54, 19.54], [1.41, 4.68, 19.84], [1.76, 7.31, 20.0], [6.14, 6.77, 20.13], [4.07, 0.17, 20.69], [0.95, 1.89, 21.13], [6.06, 4.49, 21.74], [1.5, 3.96, 22.12], [1.18, 6.35, 22.35], [5.67, 6.72, 22.25], [3.89, 0.64, 22.36], [3.46, 7.46, 21.65], [3.05, 2.18, 22.61], [3.48, 5.04, 23.12], [6.21, 8.83, 22.69], [2.75, 6.7, 23.12], [0.81, 0.79, 23.06], [5.44, 1.05, 22.98], [4.97, 3.29, 23.18], [0.36, 2.94, 23.76], [4.08, 7.6, 24.03], [3.7, 14.47, 6.55], [3.07, 10.54, 7.27], [5.16, 9.95, 7.64], [5.18, 12.21, 7.68], [3.06, 12.73, 7.8], [4.06, 15.65, 7.74], [0.92, 13.57, 8.1], [2.93, 17.04, 7.64], [0.19, 10.74, 8.68], [3.38, 14.82, 9.2], [6.55, 12.46, 8.74], [1.18, 15.72, 8.79], [5.64, 16.23, 8.31], [2.02, 9.51, 8.86], [0.81, 17.95, 9.26], [2.55, 11.63, 9.77], [5.95, 13.02, 10.28], [0.65, 15.63, 10.84], [5.08, 15.04, 11.0], [5.4, 17.69, 11.13], [0.86, 17.87, 11.47], [2.77, 12.04, 11.43], [6.28, 9.85, 11.63], [3.48, 13.59, 11.81], [3.41, 16.18, 12.09], [3.89, 10.91, 12.14], [4.05, 17.8, 12.29], [5.91, 11.97, 12.3], [1.37, 12.15, 12.5], [1.65, 14.74, 12.62], [6.13, 14.21, 12.84], [1.05, 16.84, 13.43], [1.05, 9.25, 13.9], [6.13, 11.88, 14.49], [1.65, 11.35, 14.71], [1.37, 13.94, 14.83], [5.91, 14.12, 15.03], [0.65, 17.33, 15.04], [3.89, 15.18, 15.19], [3.41, 9.91, 15.24], [3.39, 12.45, 15.72], [6.31, 16.23, 15.78], [2.75, 14.07, 15.93], [4.29, 17.28, 15.94], [2.03, 17.46, 16.13], [5.15, 11.02, 16.26], [0.67, 10.48, 16.47], [5.75, 13.11, 17.06], [2.35, 14.57, 17.54], [4.07, 17.2, 18.12], [1.75, 16.66, 18.34], [5.44, 10.22, 18.46], [0.89, 10.4, 18.66], [6.16, 13.61, 18.67], [2.91, 11.45, 18.82], [6.8, 15.22, 18.86], [6.76, 17.81, 19.35], [0.45, 12.51, 19.45], [4.03, 10.32, 19.56], [2.5, 13.51, 19.54], [4.75, 13.76, 19.7], [5.04, 16.31, 19.87], [2.68, 15.74, 20.11], [1.25, 9.46, 20.7], [4.41, 10.79, 21.2], [2.88, 13.42, 21.73], [5.2, 12.88, 21.84], [4.79, 15.43, 22.01], [2.44, 15.59, 22.19], [0.66, 9.94, 22.24], [0.41, 16.82, 22.32], [0.18, 11.6, 22.32], [0.45, 14.23, 22.6], [2.86, 17.61, 23.3], [6.21, 15.6, 23.06], [4.33, 9.84, 23.37], [1.92, 10.11, 23.54], [1.91, 12.59, 23.44], [4.44, 12.18, 23.78], [5.64, 15.39, 24.67], [0.2, 5.88, 44.41], [0.03, 2.19, 44.65], [4.92, 2.5, 44.0], [5.5, 5.69, 43.8], [5.32, 4.22, 43.03], [5.37, 6.75, 42.55], [5.01, 1.88, 42.11], [4.52, 0.5, 41.4], [5.26, 3.72, 40.98], [3.11, 3.53, 40.63], [0.47, 4.28, 40.47], [5.09, 5.23, 39.47], [5.15, 2.31, 39.46], [0.32, 5.8, 39.04], [3.69, 5.35, 38.62], [3.29, 3.97, 37.87], [6.69, 2.8, 37.46], [0.57, 5.24, 37.03], [0.16, 3.86, 36.28], [3.54, 3.41, 35.87], [5.51, 6.9, 35.44], [5.57, 3.98, 35.43], [3.4, 4.92, 34.34], [3.46, 2.0, 34.34], [5.44, 5.49, 33.91], [4.73, 1.42, 33.5], [1.6, 3.66, 32.74], [5.0, 2.49, 32.33], [5.68, 4.93, 31.91], [5.28, 3.55, 31.16], [5.93, 6.72, 30.74], [6.55, 3.01, 30.32], [3.9, 3.71, 30.31], [4.41, 0.99, 29.45], [5.88, 5.42, 29.12], [3.74, 5.19, 28.82], [0.41, 4.82, 28.41], [6.78, 3.45, 27.69], [3.89, 2.39, 27.62], [3.6, 4.78, 26.79], [3.62, 3.23, 26.26], [0.24, 2.78, 25.81], [4.96, 3.17, 25.34], [6.16, 6.38, 25.22], [4.28, 9.49, 44.41], [4.11, 5.81, 44.65], [2.2, 6.12, 44.0], [2.78, 9.31, 43.8], [2.6, 7.84, 43.03], [2.65, 10.36, 42.55], [2.28, 5.5, 42.11], [1.8, 4.12, 41.4], [2.54, 7.34, 40.98], [0.39, 7.15, 40.63], [4.55, 7.9, 40.47], [2.37, 8.85, 39.47], [2.43, 5.93, 39.46], [4.4, 9.42, 39.04], [0.97, 8.97, 38.62], [0.57, 7.59, 37.87], [3.97, 6.42, 37.46], [4.65, 8.86, 37.03], [4.24, 7.48, 36.28], [0.81, 7.03, 35.87], [2.79, 10.52, 35.44], [2.85, 7.6, 35.43], [0.68, 8.54, 34.34], [0.74, 5.62, 34.34], [2.72, 9.11, 33.91], [2.01, 5.04, 33.5], [5.68, 7.28, 32.74], [2.28, 6.11, 32.33], [2.96, 8.55, 31.91], [2.56, 7.17, 31.16], [3.21, 10.34, 30.74], [3.82, 6.62, 30.29], [1.19, 7.32, 30.28], [1.73, 4.68, 29.36], [3.12, 9.0, 29.12], [0.97, 8.83, 28.78], [4.5, 8.46, 28.46], [4.11, 7.14, 27.59], [0.94, 5.81, 27.25], [0.91, 8.23, 26.63], [0.75, 6.73, 25.94], [4.17, 6.46, 25.73], [2.05, 6.54, 24.97], [3.45, 10.04, 25.57], [5.64, 16.73, 44.41], [5.47, 13.04, 44.65], [3.56, 13.36, 44.0], [4.14, 16.55, 43.8], [3.96, 15.08, 43.03], [4.01, 17.6, 42.55], [3.65, 12.74, 42.11], [3.16, 11.35, 41.4], [3.9, 14.58, 40.98], [1.75, 14.38, 40.63], [5.91, 15.13, 40.47], [3.73, 16.08, 39.47], [3.79, 13.17, 39.46], [5.76, 16.65, 39.04], [2.33, 16.2, 38.62], [1.93, 14.82, 37.87], [5.33, 13.65, 37.46], [6.01, 16.1, 37.03], [5.61, 14.72, 36.28], [2.17, 14.27, 35.87], [4.15, 17.75, 35.44], [4.21, 14.83, 35.43], [2.04, 15.77, 34.34], [2.1, 12.85, 34.34], [4.08, 16.34, 33.91], [3.37, 12.27, 33.5], [0.24, 14.51, 32.74], [3.64, 13.34, 32.33], [4.32, 15.78, 31.91], [3.92, 14.4, 31.16], [4.57, 17.57, 30.74], [5.18, 13.84, 30.3], [2.52, 14.55, 30.3], [3.06, 11.85, 29.28], [4.47, 16.21, 29.1], [2.33, 16.05, 28.77], [5.78, 15.62, 28.29], [5.31, 14.28, 27.51], [2.28, 13.24, 27.35], [2.02, 15.66, 26.64], [1.88, 14.13, 26.04], [5.17, 13.58, 25.42], [2.99, 14.11, 24.85], [4.62, 17.82, 25.51], [1.56, 13.11, 44.41], [1.39, 9.42, 44.65], [6.28, 9.74, 44.0], [0.05, 12.93, 43.8], [6.68, 11.46, 43.03], [6.73, 13.98, 42.55], [6.37, 9.12, 42.11], [5.88, 7.73, 41.4], [6.62, 10.96, 40.98], [4.47, 10.77, 40.63], [1.83, 11.51, 40.47], [6.45, 12.47, 39.47], [6.51, 9.55, 39.46], [1.68, 13.04, 39.04], [5.05, 12.59, 38.62], [4.65, 11.21, 37.87], [1.25, 10.04, 37.46], [1.93, 12.48, 37.03], [1.52, 11.1, 36.28], [4.9, 10.65, 35.87], [0.07, 14.13, 35.44], [0.13, 11.22, 35.43], [4.76, 12.15, 34.34], [4.82, 9.24, 34.34], [6.8, 12.72, 33.91], [6.09, 8.66, 33.5], [2.96, 10.89, 32.74], [6.37, 9.72, 32.33], [0.24, 12.17, 31.91], [6.64, 10.78, 31.16], [0.49, 13.95, 30.74], [1.08, 10.21, 30.28], [5.24, 10.94, 30.32], [5.8, 8.25, 29.42], [0.41, 12.59, 29.11], [5.08, 12.48, 28.75], [1.74, 12.06, 28.34], [1.32, 10.7, 27.52], [5.18, 9.6, 27.53], [4.91, 11.98, 26.74], [4.89, 10.47, 26.2], [1.32, 9.91, 25.66], [6.09, 10.18, 25.14], [0.6, 13.36, 25.37], [2.92, 2.26, 44.41], [2.75, 16.66, 44.65], [0.84, 16.98, 44.0], [1.41, 2.08, 43.8], [1.24, 0.61, 43.03], [1.29, 3.13, 42.55], [0.92, 16.36, 42.11], [0.44, 14.97, 41.4], [1.18, 0.11, 40.98], [5.84, 18.0, 40.63], [3.19, 0.66, 40.47], [1.01, 1.61, 39.47], [1.07, 16.78, 39.46], [3.04, 2.18, 39.04], [6.42, 1.73, 38.62], [6.01, 0.35, 37.87], [2.61, 17.27, 37.46], [3.29, 1.62, 37.03], [2.88, 0.24, 36.28], [6.26, 17.89, 35.87], [1.43, 3.28, 35.44], [1.49, 0.36, 35.43], [6.12, 1.3, 34.34], [6.18, 16.47, 34.34], [1.35, 1.87, 33.91], [0.64, 15.89, 33.5], [4.32, 0.04, 32.74], [0.92, 16.96, 32.33], [1.6, 1.31, 31.91], [1.2, 18.02, 31.16], [1.85, 3.1, 30.74], [2.43, 17.43, 30.28], [6.62, 0.08, 30.3], [0.31, 15.44, 29.24], [1.78, 1.78, 29.15], [6.4, 1.61, 28.83], [3.13, 1.21, 28.46], [2.68, 17.99, 27.6], [6.3, 16.73, 27.25], [6.42, 1.15, 26.85], [6.12, 17.81, 26.07], [2.71, 17.39, 25.67], [0.65, 17.83, 25.07], [2.25, 2.69, 25.66]], "relaxed_positions_A": [[0.3, 5.42, 6.55], [6.48, 1.49, 7.27], [1.76, 0.9, 7.64], [1.78, 3.17, 7.68], [6.46, 3.69, 7.8], [0.66, 6.6, 7.74], [4.33, 4.53, 8.1], [6.33, 7.99, 7.64], [3.59, 1.7, 8.68], [6.78, 5.78, 9.2], [3.14, 3.41, 8.74], [4.58, 6.67, 8.79], [2.24, 7.18, 8.31], [5.42, 0.47, 8.86], [4.22, 8.91, 9.26], [5.96, 2.58, 9.77], [2.55, 3.97, 10.28], [4.05, 6.58, 10.84], [1.68, 5.99, 11.0], [2.0, 8.64, 11.13], [4.26, 8.83, 11.47], [6.18, 2.99, 11.43], [2.87, 0.81, 11.63], [0.08, 4.54, 11.81], [0.01, 7.14, 12.09], [0.49, 1.87, 12.14], [0.65, 8.76, 12.29], [2.51, 2.92, 12.3], [4.77, 3.1, 12.5], [5.05, 5.7, 12.62], [2.73, 5.16, 12.84], [4.46, 7.79, 13.43], [4.46, 0.21, 13.9], [2.73, 2.84, 14.49], [5.05, 2.3, 14.71], [4.77, 4.9, 14.83], [2.51, 5.08, 15.03], [4.05, 8.29, 15.04], [0.49, 6.13, 15.19], [0.01, 0.86, 15.24], [6.79, 3.41, 15.72], [2.91, 7.19, 15.78], [6.16, 5.03, 15.93], [0.89, 8.24, 15.94], [5.44, 8.42, 16.13], [1.75, 1.97, 16.26], [4.07, 1.44, 16.47], [2.35, 4.07, 17.06], [5.75, 5.52, 17.54], [0.67, 8.16, 18.12], [5.15, 7.62, 18.34], [2.03, 1.17, 18.46], [4.29, 1.35, 18.66], [2.75, 4.56, 18.67], [6.31, 2.41, 18.82], [3.39, 6.17, 18.82], [3.37, 8.76, 19.16], [3.92, 3.46, 19.4], [0.65, 1.32, 19.54], [5.95, 4.54, 19.53], [1.41, 4.68, 19.84], [1.76, 7.31, 20.0], [6.14, 6.77, 20.13], [4.07, 0.17, 20.7], [0.94, 1.9, 21.13], [6.06, 4.49, 21.74], [1.49, 3.97, 22.11], [1.18, 6.34, 22.35], [5.67, 6.72, 22.24], [3.89, 0.63, 22.37], [3.47, 7.42, 21.64], [3.05, 2.18, 22.62], [3.49, 5.05, 23.16], [6.2, 8.83, 22.69], [2.74, 6.7, 23.12], [0.83, 0.8, 23.06], [5.45, 1.06, 22.98], [4.97, 3.29, 23.17], [0.36, 2.96, 23.76], [4.06, 7.63, 24.04], [3.7, 14.47, 6.55], [3.07, 10.54, 7.27], [5.16, 9.95, 7.64], [5.18, 12.21, 7.68], [3.06, 12.73, 7.8], [4.06, 15.65, 7.74], [0.92, 13.57, 8.1], [2.93, 17.04, 7.64], [0.19, 10.74, 8.68], [3.38, 14.82, 9.2], [6.55, 12.46, 8.74], [1.18, 15.72, 8.79], [5.64, 16.23, 8.31], [2.02, 9.51, 8.86], [0.81, 17.95, 9.26], [2.55, 11.63, 9.77], [5.95, 13.02, 10.28], [0.65, 15.63, 10.84], [5.08, 15.04, 11.0], [5.4, 17.69, 11.13], [0.86, 17.87, 11.47], [2.77, 12.04, 11.43], [6.28, 9.85, 11.63], [3.48, 13.59, 11.81], [3.41, 16.18, 12.09], [3.89, 10.91, 12.14], [4.05, 17.8, 12.29], [5.91, 11.97, 12.3], [1.37, 12.15, 12.5], [1.65, 14.74, 12.62], [6.13, 14.21, 12.84], [1.05, 16.84, 13.43], [1.05, 9.25, 13.9], [6.13, 11.88, 14.49], [1.65, 11.35, 14.71], [1.37, 13.94, 14.83], [5.91, 14.12, 15.03], [0.65, 17.33, 15.04], [3.89, 15.18, 15.19], [3.41, 9.91, 15.24], [3.39, 12.45, 15.72], [6.31, 16.23, 15.78], [2.75, 14.07, 15.93], [4.29, 17.28, 15.94], [2.03, 17.46, 16.13], [5.15, 11.02, 16.26], [0.67, 10.48, 16.47], [5.75, 13.11, 17.06], [2.35, 14.57, 17.54], [4.07, 17.2, 18.12], [1.75, 16.66, 18.34], [5.44, 10.22, 18.46], [0.89, 10.4, 18.66], [6.16, 13.61, 18.67], [2.91, 11.45, 18.82], [6.8, 15.22, 18.87], [6.77, 17.8, 19.36], [0.45, 12.5, 19.45], [4.03, 10.32, 19.56], [2.5, 13.51, 19.54], [4.75, 13.76, 19.7], [5.04, 16.31, 19.87], [2.68, 15.74, 20.1], [1.24, 9.45, 20.7], [4.4, 10.8, 21.21], [2.89, 13.42, 21.73], [5.2, 12.88, 21.83], [4.8, 15.43, 22.01], [2.45, 15.6, 22.19], [0.65, 9.94, 22.24], [0.43, 16.83, 22.33], [0.17, 11.6, 22.31], [0.46, 14.24, 22.58], [2.86, 17.61, 23.31], [6.22, 15.6, 23.05], [4.32, 9.86, 23.37], [1.91, 10.11, 23.53], [1.91, 12.59, 23.43], [4.45, 12.2, 23.77], [5.68, 15.38, 24.66], [0.19, 5.87, 44.4], [0.03, 2.18, 44.65], [4.92, 2.5, 44.0], [5.5, 5.69, 43.79], [5.32, 4.22, 43.03], [5.37, 6.74, 42.55], [5.01, 1.88, 42.11], [4.52, 0.49, 41.4], [5.26, 3.71, 40.98], [3.11, 3.52, 40.63], [0.47, 4.27, 40.46], [5.09, 5.22, 39.47], [5.15, 2.31, 39.46], [0.32, 5.79, 39.04], [3.69, 5.34, 38.62], [3.29, 3.96, 37.87], [6.69, 2.79, 37.45], [0.57, 5.23, 37.03], [0.16, 3.85, 36.28], [3.53, 3.41, 35.86], [5.51, 6.89, 35.44], [5.57, 3.97, 35.43], [3.4, 4.91, 34.34], [3.46, 1.99, 34.33], [5.44, 5.48, 33.91], [4.73, 1.41, 33.49], [1.6, 3.65, 32.74], [5.0, 2.48, 32.33], [5.68, 4.92, 31.9], [5.28, 3.54, 31.15], [5.93, 6.71, 30.74], [6.55, 3.0, 30.32], [3.89, 3.7, 30.3], [4.41, 0.98, 29.45], [5.87, 5.4, 29.13], [3.73, 5.18, 28.81], [0.41, 4.82, 28.41], [6.8, 3.45, 27.68], [3.88, 2.4, 27.63], [3.57, 4.77, 26.77], [3.61, 3.21, 26.25], [0.23, 2.77, 25.8], [4.95, 3.17, 25.34], [6.15, 6.38, 25.22], [4.28, 9.48, 44.4], [4.11, 5.8, 44.65], [2.2, 6.11, 44.0], [2.77, 9.3, 43.79], [2.6, 7.83, 43.03], [2.65, 10.36, 42.55], [2.28, 5.49, 42.11], [1.8, 4.11, 41.4], [2.54, 7.33, 40.98], [0.39, 7.14, 40.63], [4.55, 7.89, 40.46], [2.37, 8.84, 39.47], [2.43, 5.92, 39.46], [4.4, 9.41, 39.04], [0.97, 8.96, 38.62], [0.57, 7.58, 37.87], [3.97, 6.41, 37.45], [4.65, 8.85, 37.03], [4.24, 7.47, 36.28], [0.81, 7.02, 35.86], [2.79, 10.51, 35.44], [2.85, 7.59, 35.43], [0.68, 8.53, 34.34], [0.74, 5.61, 34.33], [2.71, 9.1, 33.91], [2.0, 5.03, 33.49], [5.68, 7.27, 32.74], [2.28, 6.1, 32.33], [2.96, 8.54, 31.9], [2.55, 7.16, 31.15], [3.21, 10.33, 30.74], [3.82, 6.61, 30.29], [1.18, 7.31, 30.27], [1.73, 4.67, 29.36], [3.12, 8.98, 29.13], [0.98, 8.82, 28.78], [4.49, 8.45, 28.45], [4.11, 7.13, 27.58], [0.94, 5.84, 27.27], [0.89, 8.24, 26.62], [0.74, 6.74, 25.94], [4.16, 6.45, 25.7], [2.04, 6.54, 24.97], [3.44, 10.07, 25.56], [5.64, 16.72, 44.4], [5.47, 13.03, 44.65], [3.56, 13.35, 44.0], [4.14, 16.54, 43.79], [3.96, 15.07, 43.03], [4.01, 17.59, 42.55], [3.64, 12.73, 42.11], [3.16, 11.34, 41.4], [3.9, 14.57, 40.98], [1.75, 14.38, 40.63], [5.91, 15.12, 40.46], [3.73, 16.07, 39.47], [3.79, 13.16, 39.46], [5.76, 16.64, 39.04], [2.33, 16.2, 38.62], [1.93, 14.82, 37.87], [5.33, 13.65, 37.45], [6.01, 16.09, 37.03], [5.6, 14.71, 36.28], [2.17, 14.26, 35.86], [4.15, 17.74, 35.44], [4.21, 14.82, 35.43], [2.04, 15.76, 34.34], [2.1, 12.85, 34.33], [4.08, 16.33, 33.91], [3.37, 12.27, 33.49], [0.24, 14.5, 32.74], [3.64, 13.33, 32.33], [4.32, 15.77, 31.9], [3.92, 14.39, 31.15], [4.57, 17.56, 30.74], [5.18, 13.83, 30.29], [2.52, 14.54, 30.3], [3.06, 11.84, 29.28], [4.47, 16.21, 29.1], [2.33, 16.04, 28.76], [5.78, 15.62, 28.29], [5.31, 14.28, 27.51], [2.29, 13.25, 27.36], [2.02, 15.66, 26.63], [1.88, 14.13, 26.04], [5.17, 13.58, 25.41], [3.01, 14.12, 24.86], [4.62, 17.81, 25.51], [1.55, 13.1, 44.4], [1.39, 9.41, 44.65], [6.28, 9.73, 44.0], [0.05, 12.92, 43.79], [6.68, 11.45, 43.03], [6.73, 13.97, 42.55], [6.37, 9.11, 42.11], [5.88, 7.72, 41.4], [6.62, 10.95, 40.98], [4.47, 10.76, 40.63], [1.83, 11.51, 40.46], [6.45, 12.46, 39.47], [6.51, 9.54, 39.46], [1.68, 13.03, 39.04], [5.05, 12.58, 38.62], [4.65, 11.2, 37.87], [1.25, 10.03, 37.45], [1.93, 12.47, 37.03], [1.52, 11.09, 36.28], [4.9, 10.64, 35.86], [0.07, 14.12, 35.44], [0.13, 11.21, 35.43], [4.76, 12.14, 34.34], [4.82, 9.23, 34.33], [6.8, 12.71, 33.91], [6.09, 8.65, 33.49], [2.96, 10.89, 32.74], [6.36, 9.72, 32.33], [0.24, 12.16, 31.9], [6.64, 10.78, 31.15], [0.48, 13.95, 30.74], [1.08, 10.2, 30.28], [5.24, 10.93, 30.31], [5.8, 8.24, 29.4], [0.41, 12.58, 29.12], [5.08, 12.47, 28.75], [1.74, 12.06, 28.34], [1.32, 10.7, 27.52], [5.16, 9.6, 27.53], [4.92, 11.98, 26.74], [4.88, 10.47, 26.2], [1.31, 9.92, 25.65], [6.08, 10.18, 25.14], [0.62, 13.34, 25.36], [2.92, 2.25, 44.4], [2.75, 16.65, 44.65], [0.84, 16.97, 44.0], [1.41, 2.07, 43.79], [1.24, 0.6, 43.03], [1.29, 3.12, 42.55], [0.92, 16.35, 42.11], [0.44, 14.96, 41.4], [1.18, 0.1, 40.98], [5.83, 17.99, 40.63], [3.19, 0.65, 40.46], [1.01, 1.6, 39.47], [1.07, 16.78, 39.46], [3.04, 2.17, 39.04], [6.41, 1.72, 38.62], [6.01, 0.35, 37.87], [2.61, 17.26, 37.45], [3.29, 1.62, 37.03], [2.88, 0.24, 36.28], [6.26, 17.88, 35.86], [1.43, 3.27, 35.44], [1.49, 0.35, 35.43], [6.12, 1.29, 34.34], [6.18, 16.46, 34.33], [1.35, 1.86, 33.91], [0.64, 15.88, 33.49], [4.32, 0.03, 32.74], [0.92, 16.95, 32.33], [1.6, 1.3, 31.9], [1.19, 18.01, 31.15], [1.85, 3.09, 30.74], [2.43, 17.43, 30.28], [6.61, 0.07, 30.3], [0.32, 15.43, 29.24], [1.77, 1.77, 29.16], [6.4, 1.6, 28.83], [3.13, 1.21, 28.46], [2.68, 17.99, 27.6], [6.31, 16.74, 27.26], [6.4, 1.15, 26.85], [6.12, 17.81, 26.07], [2.71, 17.4, 25.67], [0.65, 17.85, 25.08], [2.25, 2.64, 25.64]], "largest_force_eV_per_A": 0.059}, "notes_on_the_results": {"warnings": ["The joined cell has rearranged, moving an atom of O in Y₂GeO₅ by 1.9 Å, and another search could end elsewhere."]}, "run_times": ["structure search with the learned potential PET-MAD and D3 (380 atoms): 1,306 s on 16 vCPUs (Intel Xeon).", "r²SCAN+rVV10 potentials and edges of a bulk crystal in our DFT code, 2 runs (11 to 32 atoms): 5 to 24 s each on 16 vCPUs (AMD EPYC, Intel Xeon).", "HSE06 band edges of a bulk crystal in our DFT code (32 atoms): 8 s on 60 vCPUs (AMD EPYC).", "HSE06 band edges of a bulk crystal in our DFT code (11 atoms): 7 s on 16 vCPUs (AMD EPYC).", "r²SCAN+rVV10 relaxation of a slab in our DFT code (380 atoms): 1,038 s on 60 vCPUs (Intel Xeon).", "r²SCAN+rVV10 single point of a slab in our DFT code (380 atoms): 372 s on 60 vCPUs (Intel Xeon).", "r²SCAN+rVV10 relaxation of a slab in our DFT code, 2 runs (160 to 220 atoms): 357 to 660 s each on 16 vCPUs (AMD EPYC, Intel Xeon).", "r²SCAN+rVV10 single point of a slab in our DFT code, 2 runs (160 to 220 atoms): 186 to 233 s each on 16 vCPUs (AMD EPYC)."]}